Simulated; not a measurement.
{"series": "Ru clusters on hydroxylated α-Al₂O₃(0001), with 15.3 bridging OH per nm²", "what_changes": "the number of atoms", "about": "These values are gathered from the members' own records, and the series may have further members that aren't given here. A pair of members is compared in the methods that have both. The methods disagree on it if two put it in opposite orders, each by more than any stated margin, and it's otherwise too close to tell if one is within that margin. Signs are counted likewise. A percentage is null where the mean size is within the margin. Agreement between methods doesn't show that they're right.", "quantities": [{"quantity": "heaped less flat, for the whole cluster (positive if flat is lower), in eV", "methods_and_checks": ["Slab DFT in our DFT code, on the lowest flat and heaped clusters that a search with learned potentials and DFT found. Each semilocal method relaxed those, and any hybrid's or VASP's values are single points. A positive binding is a gain. One that breaks or much stretches a bond of the slab counts as reacted, and is used only where no other was found, or where most clusters react. A cluster is heaped if an atom sits on top of others, or stands over 1.2 Å above one and clearly further from the slab, so an upright one counts. Any other is called flat, and can be tilted, puckered or even three-dimensional. Either may be a saddle. This method missed our own marks against measurements. In r²SCAN+rVV10, dimers' binding on metals had a median error of 47% (0.09 eV; always guessing the measured median gives 34%), too strong in 6 of 14, with the right sign in 10 of 11 changes over 0.1 eV. Lone atoms' binding, nearly all on metals, had a median error of 26% (0.53 eV; always guessing the measured median gives 15%), too strong in 21 of 26, with the right sign in 48 of 62 changes over 0.1 eV. Whether the flat cluster of six is the lower gave the observed wetting in 50 of 59 pairs, and wrongly said 'wets' in 9 and 'does not wet' in 0, while guessing that metals alone are wetted gets 50. No nitride, silica or passivated face was among these. The search can miss a form's lowest cluster, and the slab, its mesh or a sheet's cell can be too small. A search of twice the effort from another seed, on 25 random pairs whose surface mostly stays intact, ended over 0.1 eV lower for 8 of 129 structures and as much higher for 1 (by at most 1.2 eV, or 11% of that one's binding against free atoms). It found 6 forms that the first hadn't, and missed 3. With a denser mesh (and a metal one layer thicker) or a wider sheet, the binding per atom of 12 clusters of four against free atoms moved by at most 0.09 eV (2%). Heaped less flat moved by at most 0.11 eV (10% of its mean size), but for one case whose new search missed the lowest heap, by 2.0 eV."], "members": [{"member": "2 atoms", "note": "Its own record lists doubts.", "r²SCAN+rVV10": -0.33, "PBEsol": -0.33, "rev-vdW-DF2": -0.38, "HSE06+D3(BJ)": -0.3}, {"member": "3 atoms", "note": "Its own record lists doubts.", "r²SCAN+rVV10": -1.06, "PBEsol": -0.36, "rev-vdW-DF2": -0.31}, {"member": "4 atoms", "note": "Its flat form's atoms differ in height by 0.9 Å, so that form isn't a level layer. Its own record lists doubts.", "r²SCAN+rVV10": -0.29, "PBEsol": -0.46, "rev-vdW-DF2": -0.89, "HSE06+D3(BJ)": 0.05}, {"member": "5 atoms", "note": "Its flat form's atoms differ in height by 1.1 Å, so that form isn't a level layer. Its own record lists doubts.", "r²SCAN+rVV10": -0.75, "PBEsol": -1.04, "rev-vdW-DF2": -0.94}], "agreement": {"margin": 0.05, "all methods": {"on_each_member's_sign": {"agree": 3, "disagree": 0, "too_close_to_tell": 1}, "on_each_pair's_order": {"agree": 1, "disagree": 4, "too_close_to_tell": 1}}, "PBEsol against r²SCAN+rVV10": {"on_each_member's_sign": {"agree": 4, "disagree": 0}, "on_each_pair's_order": {"agree": 2, "disagree": 2, "too_close_to_tell": 2}, "mean_difference": 0.06, "mean_absolute_difference_as_percent_of_the_mean_size": 47.7, "mean_absolute_difference_in_changes_between_members_as_percent_of_their_mean_size": 115.0}, "rev-vdW-DF2 against r²SCAN+rVV10": {"on_each_member's_sign": {"agree": 4, "disagree": 0}, "on_each_pair's_order": {"agree": 1, "disagree": 3, "too_close_to_tell": 2}, "mean_difference": -0.0225, "mean_absolute_difference_as_percent_of_the_mean_size": 65.4, "mean_absolute_difference_in_changes_between_members_as_percent_of_their_mean_size": 153.5}, "HSE06+D3(BJ) against r²SCAN+rVV10": {"on_each_member's_sign": {"agree": 1, "disagree": 0, "too_close_to_tell": 1}, "on_each_pair's_order": {"agree": 0, "disagree": 0, "too_close_to_tell": 1}, "mean_difference": 0.185, "mean_absolute_difference_as_percent_of_the_mean_size": 59.7, "mean_absolute_difference_in_changes_between_members_as_percent_of_their_mean_size": null}}}, {"quantity": "binding of the last atom, against a lone adatom, in eV", "methods_and_checks": ["Slab DFT in our DFT code, on the lowest flat and heaped clusters that a search with learned potentials and DFT found. Each semilocal method relaxed those, and any hybrid's or VASP's values are single points. A positive binding is a gain. One that breaks or much stretches a bond of the slab counts as reacted, and is used only where no other was found, or where most clusters react. A cluster is heaped if an atom sits on top of others, or stands over 1.2 Å above one and clearly further from the slab, so an upright one counts. Any other is called flat, and can be tilted, puckered or even three-dimensional. Either may be a saddle. This method missed our own marks against measurements. In r²SCAN+rVV10, dimers' binding on metals had a median error of 47% (0.09 eV; always guessing the measured median gives 34%), too strong in 6 of 14, with the right sign in 10 of 11 changes over 0.1 eV. Lone atoms' binding, nearly all on metals, had a median error of 26% (0.53 eV; always guessing the measured median gives 15%), too strong in 21 of 26, with the right sign in 48 of 62 changes over 0.1 eV. Whether the flat cluster of six is the lower gave the observed wetting in 50 of 59 pairs, and wrongly said 'wets' in 9 and 'does not wet' in 0, while guessing that metals alone are wetted gets 50. No nitride, silica or passivated face was among these. The search can miss a form's lowest cluster, and the slab, its mesh or a sheet's cell can be too small. A search of twice the effort from another seed, on 25 random pairs whose surface mostly stays intact, ended over 0.1 eV lower for 8 of 129 structures and as much higher for 1 (by at most 1.2 eV, or 11% of that one's binding against free atoms). It found 6 forms that the first hadn't, and missed 3. With a denser mesh (and a metal one layer thicker) or a wider sheet, the binding per atom of 12 clusters of four against free atoms moved by at most 0.09 eV (2%). Heaped less flat moved by at most 0.11 eV (10% of its mean size), but for one case whose new search missed the lowest heap, by 2.0 eV."], "members": [{"member": "2 atoms", "note": "Its own record lists doubts.", "r²SCAN+rVV10": 2.6, "PBEsol": 4.15, "rev-vdW-DF2": 3.8, "HSE06+D3(BJ)": 2.07}, {"member": "3 atoms", "note": "Its own record lists doubts.", "r²SCAN+rVV10": 2.88, "PBEsol": 3.47, "rev-vdW-DF2": 3.11}, {"member": "4 atoms", "note": "Its flat form's atoms differ in height by 0.9 Å, so that form isn't a level layer. Its own record lists doubts.", "r²SCAN+rVV10": 3.03, "PBEsol": 5.05, "rev-vdW-DF2": 4.59}, {"member": "5 atoms", "note": "Its flat form's atoms differ in height by 1.1 Å, so that form isn't a level layer. Its own record lists doubts.", "r²SCAN+rVV10": 3.44, "PBEsol": 4.77, "rev-vdW-DF2": 4.25}, {"member": "6 atoms", "note": "Its own record lists doubts.", "r²SCAN+rVV10": 4.29, "PBEsol": 5.41, "rev-vdW-DF2": 5.03}], "agreement": {"margin": 0.05, "all methods": {"on_each_member's_sign": {"agree": 5, "disagree": 0}, "on_each_pair's_order": {"agree": 8, "disagree": 2}}, "PBEsol against r²SCAN+rVV10": {"on_each_member's_sign": {"agree": 5, "disagree": 0}, "on_each_pair's_order": {"agree": 8, "disagree": 2}, "mean_difference": 1.32, "mean_absolute_difference_as_percent_of_the_mean_size": 40.7, "mean_absolute_difference_in_changes_between_members_as_percent_of_their_mean_size": 83.5}, "rev-vdW-DF2 against r²SCAN+rVV10": {"on_each_member's_sign": {"agree": 5, "disagree": 0}, "on_each_pair's_order": {"agree": 8, "disagree": 2}, "mean_difference": 0.908, "mean_absolute_difference_as_percent_of_the_mean_size": 28.0, "mean_absolute_difference_in_changes_between_members_as_percent_of_their_mean_size": 79.2}}}, {"quantity": "energy per atom over the bulk metal, in eV", "methods_and_checks": ["Slab DFT in our DFT code, on the lowest flat and heaped clusters that a search with learned potentials and DFT found. Each semilocal method relaxed those, and any hybrid's or VASP's values are single points. A positive binding is a gain. One that breaks or much stretches a bond of the slab counts as reacted, and is used only where no other was found, or where most clusters react. A cluster is heaped if an atom sits on top of others, or stands over 1.2 Å above one and clearly further from the slab, so an upright one counts. Any other is called flat, and can be tilted, puckered or even three-dimensional. Either may be a saddle. This method missed our own marks against measurements. In r²SCAN+rVV10, dimers' binding on metals had a median error of 47% (0.09 eV; always guessing the measured median gives 34%), too strong in 6 of 14, with the right sign in 10 of 11 changes over 0.1 eV. Lone atoms' binding, nearly all on metals, had a median error of 26% (0.53 eV; always guessing the measured median gives 15%), too strong in 21 of 26, with the right sign in 48 of 62 changes over 0.1 eV. Whether the flat cluster of six is the lower gave the observed wetting in 50 of 59 pairs, and wrongly said 'wets' in 9 and 'does not wet' in 0, while guessing that metals alone are wetted gets 50. No nitride, silica or passivated face was among these. The search can miss a form's lowest cluster, and the slab, its mesh or a sheet's cell can be too small. A search of twice the effort from another seed, on 25 random pairs whose surface mostly stays intact, ended over 0.1 eV lower for 8 of 129 structures and as much higher for 1 (by at most 1.2 eV, or 11% of that one's binding against free atoms). It found 6 forms that the first hadn't, and missed 3. With a denser mesh (and a metal one layer thicker) or a wider sheet, the binding per atom of 12 clusters of four against free atoms moved by at most 0.09 eV (2%). Heaped less flat moved by at most 0.11 eV (10% of its mean size), but for one case whose new search missed the lowest heap, by 2.0 eV."], "members": [{"member": "2 atoms", "note": "Its own record lists doubts.", "r²SCAN+rVV10": 4.37, "PBEsol": 4.77, "rev-vdW-DF2": 4.43}, {"member": "3 atoms", "note": "Its own record lists doubts.", "r²SCAN+rVV10": 3.84, "PBEsol": 4.31, "rev-vdW-DF2": 4.02}, {"member": "4 atoms", "note": "Its flat form's atoms differ in height by 0.9 Å, so that form isn't a level layer. Its own record lists doubts.", "r²SCAN+rVV10": 3.54, "PBEsol": 3.68, "rev-vdW-DF2": 3.45}, {"member": "5 atoms", "note": "Its flat form's atoms differ in height by 1.1 Å, so that form isn't a level layer. Its own record lists doubts.", "r²SCAN+rVV10": 3.28, "PBEsol": 3.36, "rev-vdW-DF2": 3.18}, {"member": "6 atoms", "note": "Its own record lists doubts.", "r²SCAN+rVV10": 2.96, "PBEsol": 3.04, "rev-vdW-DF2": 2.86}], "agreement": {"margin": 0.04, "all methods": {"on_each_member's_sign": {"agree": 5, "disagree": 0}, "on_each_pair's_order": {"agree": 10, "disagree": 0}}, "PBEsol against r²SCAN+rVV10": {"on_each_member's_sign": {"agree": 5, "disagree": 0}, "on_each_pair's_order": {"agree": 10, "disagree": 0}, "mean_difference": 0.234, "mean_absolute_difference_as_percent_of_the_mean_size": 6.5, "mean_absolute_difference_in_changes_between_members_as_percent_of_their_mean_size": 32.5}, "rev-vdW-DF2 against r²SCAN+rVV10": {"on_each_member's_sign": {"agree": 5, "disagree": 0}, "on_each_pair's_order": {"agree": 10, "disagree": 0}, "mean_difference": -0.01, "mean_absolute_difference_as_percent_of_the_mean_size": 2.9, "mean_absolute_difference_in_changes_between_members_as_percent_of_their_mean_size": 21.3}}}]}